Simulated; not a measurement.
{"series": "Light impurities in Ta₂N, at N vacancies", "what_changes": "the guest", "about": "These values are gathered from the members' own records, and the series may have further members that aren't given here. A pair of members is compared in the methods that have both. The methods disagree on it if two put it in opposite orders, each by more than any stated margin, and it's otherwise too close to tell if one is within that margin. Signs are counted likewise. A percentage is null where the mean size is within the margin. Agreement between methods doesn't show that they're right.", "quantities": [{"quantity": "the static solution energy from the guest's element, with the removed atom going to its own pure element, in eV", "methods_and_checks": ["Calculated in VASP, in an ideal crystal, at r²SCAN's structures, which began from learned potentials' searches. The other methods are single points. We found no sound measurement for this sort of guest and host, so these values are unchecked."], "members": [{"member": "H", "note": "The guest's element is taken as H₂ gas. N has 2 kinds of site, and its lowest vacancy found is on the Wyckoff site 2d with or without the guest.", "r²SCAN": 2.95, "r²SCAN+rVV10": 3.07, "PBEsol": 2.88, "RPBE": 2.4}, {"member": "He", "note": "The guest's element is taken as He gas. N has 2 kinds of site, and its lowest vacancy found is on the Wyckoff site 2d with or without the guest.", "r²SCAN": 6.93, "r²SCAN+rVV10": 7.07, "PBEsol": 6.89, "RPBE": 6.39}, {"member": "B", "note": "The guest's element is taken as α-rhombohedral B. This crystal has empty places, and in the lowest interstitial at least one of its atoms has left its own site, which may take a high barrier. The values assume that such an atom stays near, though it may go off altogether and leave the guest with a vacancy. By the quicker settings, the guest in the undisturbed crystal lies about 0.2 eV higher, and would have a higher solution energy, a stronger binding to vacancies and perhaps a lower barrier, by up to that much. N has 2 kinds of site, and its lowest vacancy found is on the Wyckoff site 2d with or without the guest. Its own record lists a doubt.", "r²SCAN": 1.25, "r²SCAN+rVV10": 1.42, "PBEsol": 1.56, "RPBE": 0.71}, {"member": "C", "note": "The guest's element is taken as diamond, which is not its standard state. This crystal has empty places, and in the lowest interstitial at least one of its atoms has left its own site, which may take a high barrier. The values assume that such an atom stays near, though it may go off altogether and leave the guest with a vacancy. By the quicker settings, the guest in the undisturbed crystal lies about 0.2 eV higher, and would have a higher solution energy, a stronger binding to vacancies and perhaps a lower barrier, by up to that much. N has 2 kinds of site, and its lowest vacancy found is on the Wyckoff site 2d with or without the guest. Its own record lists a doubt.", "r²SCAN": 0.75, "r²SCAN+rVV10": 0.9, "PBEsol": 1.01, "RPBE": 0.25}, {"member": "O", "note": "The guest's element is taken as O₂ gas. N has 2 kinds of site, and its lowest vacancy found is on the Wyckoff site 2d with or without the guest.", "r²SCAN": -0.31, "r²SCAN+rVV10": -0.29, "PBEsol": -0.17, "RPBE": -0.25}, {"member": "F", "note": "The guest's element is taken as F₂ gas. N has 2 kinds of site, and its lowest vacancy found is on the Wyckoff site 2d alone, and on the site 1a with the guest, so the binding energy includes that move.", "r²SCAN": 2.0, "r²SCAN+rVV10": 2.1, "PBEsol": 2.59, "RPBE": 2.07}, {"member": "P", "note": "The guest's element is taken as P₂ gas, which is not its standard state. This crystal has empty places, and in the lowest interstitial at least one of its atoms has left its own site, which may take a high barrier. The values assume that such an atom stays near, though it may go off altogether and leave the guest with a vacancy. By the quicker settings, the guest in the undisturbed crystal lies about 0.8 eV higher, and would have a higher solution energy, a stronger binding to vacancies and perhaps a lower barrier, by up to that much. N has 2 kinds of site, and its lowest vacancy found is on the Wyckoff site 2d with or without the guest. Its own record lists a doubt.", "r²SCAN": 2.35, "r²SCAN+rVV10": 2.35, "PBEsol": 2.37, "RPBE": 2.07}, {"member": "S", "note": "The guest's element is taken as S₂ gas, which is not its standard state. This crystal has empty places, and in the lowest interstitial at least one of its atoms has left its own site, which may take a high barrier. The values assume that such an atom stays near, though it may go off altogether and leave the guest with a vacancy. By the quicker settings, the guest in the undisturbed crystal lies about 0.4 eV higher, and would have a higher solution energy, a stronger binding to vacancies and perhaps a lower barrier, by up to that much. N has 2 kinds of site, and its lowest vacancy found is on the Wyckoff site 2d with or without the guest. Its own record lists a doubt.", "r²SCAN": 2.83, "r²SCAN+rVV10": 2.81, "PBEsol": 2.65, "RPBE": 2.55}, {"member": "Cl", "note": "The guest's element is taken as Cl₂ gas. This crystal has empty places, and in the lowest interstitial at least one of its atoms has left its own site, which may take a high barrier. The values assume that such an atom stays near, though it may go off altogether and leave the guest with a vacancy. N has 2 kinds of site, and its lowest vacancy found is on the Wyckoff site 2d with or without the guest. Its own record lists a doubt.", "r²SCAN": 6.19, "r²SCAN+rVV10": 6.16, "PBEsol": 5.98, "RPBE": 5.95}, {"member": "Ar", "note": "The guest's element is taken as Ar gas. This crystal has empty places, and in the lowest interstitial at least one of its atoms has left its own site, which may take a high barrier. By the quicker settings, the guest in the undisturbed crystal lies about 0.1 eV higher, and would have a higher solution energy, a stronger binding to vacancies and perhaps a lower barrier, by up to that much. N has 2 kinds of site, and its lowest vacancy found is on the Wyckoff site 2d with or without the guest. That vacancy isn't a plain one: with the guest a host atom leaves its site. Its own record lists a doubt.", "r²SCAN": 13.92, "r²SCAN+rVV10": 13.97, "PBEsol": 13.77, "RPBE": 13.54}, {"member": "Br", "note": "The guest's element is taken as Br₂ gas, which is not its standard state. This crystal has empty places, and in the lowest interstitial at least one of its atoms has left its own site, which may take a high barrier. By the quicker settings, the guest in the undisturbed crystal lies about 0.2 eV higher, and would have a higher solution energy, a stronger binding to vacancies and perhaps a lower barrier, by up to that much. N has 2 kinds of site, and its lowest vacancy found is on the Wyckoff site 2d with or without the guest. Its own record lists a doubt.", "r²SCAN": 8.64, "r²SCAN+rVV10": 8.64, "PBEsol": 8.37, "RPBE": 8.24}, {"member": "I", "note": "The guest's element is taken as I₂ gas, which is not its standard state. This crystal has empty places, and in the lowest interstitial at least one of its atoms has left its own site, which may take a high barrier. By the quicker settings, the guest in the undisturbed crystal lies about 1.0 eV higher, and would have a higher solution energy, a stronger binding to vacancies and perhaps a lower barrier, by up to that much. N has 2 kinds of site, and its lowest vacancy found is on the Wyckoff site 2d with or without the guest. That vacancy isn't a plain one: with the guest a host atom leaves its site. Its own record lists a doubt.", "r²SCAN": 11.73, "r²SCAN+rVV10": 11.71, "PBEsol": 11.38, "RPBE": 11.08}], "agreement": {"margin": 0.03, "all methods": {"on_each_member's_sign": {"agree": 12, "disagree": 0}, "on_each_pair's_order": {"agree": 64, "disagree": 2}}, "r²SCAN+rVV10 against r²SCAN": {"on_each_member's_sign": {"agree": 12, "disagree": 0}, "on_each_pair's_order": {"agree": 66, "disagree": 0}, "mean_difference": 0.0567, "mean_absolute_difference_as_percent_of_the_mean_size": 1.4, "mean_absolute_difference_in_changes_between_members_as_percent_of_their_mean_size": 1.7}, "PBEsol against r²SCAN": {"on_each_member's_sign": {"agree": 12, "disagree": 0}, "on_each_pair's_order": {"agree": 65, "disagree": 1}, "mean_difference": 0.00417, "mean_absolute_difference_as_percent_of_the_mean_size": 4.3, "mean_absolute_difference_in_changes_between_members_as_percent_of_their_mean_size": 6.1}, "RPBE against r²SCAN": {"on_each_member's_sign": {"agree": 12, "disagree": 0}, "on_each_pair's_order": {"agree": 64, "disagree": 1, "too_close_to_tell": 1}, "mean_difference": -0.353, "mean_absolute_difference_as_percent_of_the_mean_size": 7.5, "mean_absolute_difference_in_changes_between_members_as_percent_of_their_mean_size": 5.1}}}, {"quantity": "the static binding energy of an interstitial guest to the vacancy, positive where they attract, in eV", "methods_and_checks": ["Calculated in VASP, in an ideal crystal, at r²SCAN's structures, which began from learned potentials' searches. The other methods are single points. We found no sound measurement for this sort of guest and host, so these values are unchecked."], "members": [{"member": "H", "note": "N has 2 kinds of site, and its lowest vacancy found is on the Wyckoff site 2d with or without the guest.", "r²SCAN": 0.67, "r²SCAN+rVV10": 0.68, "PBEsol": 0.63, "RPBE": 0.61}, {"member": "He", "note": "N has 2 kinds of site, and its lowest vacancy found is on the Wyckoff site 2d with or without the guest.", "r²SCAN": 1.16, "r²SCAN+rVV10": 1.16, "PBEsol": 1.17, "RPBE": 1.1}, {"member": "B", "note": "This crystal has empty places, and in the lowest interstitial at least one of its atoms has left its own site, which may take a high barrier. The values assume that such an atom stays near, though it may go off altogether and leave the guest with a vacancy. By the quicker settings, the guest in the undisturbed crystal lies about 0.2 eV higher, and would have a higher solution energy, a stronger binding to vacancies and perhaps a lower barrier, by up to that much. N has 2 kinds of site, and its lowest vacancy found is on the Wyckoff site 2d with or without the guest. Its own record lists a doubt.", "r²SCAN": 2.19, "r²SCAN+rVV10": 2.2, "PBEsol": 2.09, "RPBE": 2.05}, {"member": "C", "note": "This crystal has empty places, and in the lowest interstitial at least one of its atoms has left its own site, which may take a high barrier. The values assume that such an atom stays near, though it may go off altogether and leave the guest with a vacancy. By the quicker settings, the guest in the undisturbed crystal lies about 0.2 eV higher, and would have a higher solution energy, a stronger binding to vacancies and perhaps a lower barrier, by up to that much. N has 2 kinds of site, and its lowest vacancy found is on the Wyckoff site 2d with or without the guest. Its own record lists a doubt.", "r²SCAN": 2.24, "r²SCAN+rVV10": 2.25, "PBEsol": 2.13, "RPBE": 2.1}, {"member": "O", "note": "N has 2 kinds of site, and its lowest vacancy found is on the Wyckoff site 2d with or without the guest.", "r²SCAN": 1.87, "r²SCAN+rVV10": 1.87, "PBEsol": 1.82, "RPBE": 1.77}, {"member": "F", "note": "N has 2 kinds of site, and its lowest vacancy found is on the Wyckoff site 2d alone, and on the site 1a with the guest, so the binding energy includes that move.", "r²SCAN": 0.9, "r²SCAN+rVV10": 0.89, "PBEsol": 0.79, "RPBE": 0.83}, {"member": "P", "note": "This crystal has empty places, and in the lowest interstitial at least one of its atoms has left its own site, which may take a high barrier. The values assume that such an atom stays near, though it may go off altogether and leave the guest with a vacancy. By the quicker settings, the guest in the undisturbed crystal lies about 0.8 eV higher, and would have a higher solution energy, a stronger binding to vacancies and perhaps a lower barrier, by up to that much. N has 2 kinds of site, and its lowest vacancy found is on the Wyckoff site 2d with or without the guest. Its own record lists a doubt.", "r²SCAN": 2.35, "r²SCAN+rVV10": 2.36, "PBEsol": 2.22, "RPBE": 2.19}, {"member": "S", "note": "This crystal has empty places, and in the lowest interstitial at least one of its atoms has left its own site, which may take a high barrier. The values assume that such an atom stays near, though it may go off altogether and leave the guest with a vacancy. By the quicker settings, the guest in the undisturbed crystal lies about 0.4 eV higher, and would have a higher solution energy, a stronger binding to vacancies and perhaps a lower barrier, by up to that much. N has 2 kinds of site, and its lowest vacancy found is on the Wyckoff site 2d with or without the guest. Its own record lists a doubt.", "r²SCAN": 2.66, "r²SCAN+rVV10": 2.67, "PBEsol": 2.53, "RPBE": 2.48}, {"member": "Cl", "note": "This crystal has empty places, and in the lowest interstitial at least one of its atoms has left its own site, which may take a high barrier. The values assume that such an atom stays near, though it may go off altogether and leave the guest with a vacancy. N has 2 kinds of site, and its lowest vacancy found is on the Wyckoff site 2d with or without the guest. Its own record lists a doubt.", "r²SCAN": 2.49, "r²SCAN+rVV10": 2.5, "PBEsol": 2.39, "RPBE": 2.31}, {"member": "Ar", "note": "This crystal has empty places, and in the lowest interstitial at least one of its atoms has left its own site, which may take a high barrier. By the quicker settings, the guest in the undisturbed crystal lies about 0.1 eV higher, and would have a higher solution energy, a stronger binding to vacancies and perhaps a lower barrier, by up to that much. N has 2 kinds of site, and its lowest vacancy found is on the Wyckoff site 2d with or without the guest. That vacancy isn't a plain one: with the guest a host atom leaves its site. Its own record lists a doubt.", "r²SCAN": 1.23, "r²SCAN+rVV10": 1.2, "PBEsol": 1.22, "RPBE": 1.15}, {"member": "Br", "note": "This crystal has empty places, and in the lowest interstitial at least one of its atoms has left its own site, which may take a high barrier. By the quicker settings, the guest in the undisturbed crystal lies about 0.2 eV higher, and would have a higher solution energy, a stronger binding to vacancies and perhaps a lower barrier, by up to that much. N has 2 kinds of site, and its lowest vacancy found is on the Wyckoff site 2d with or without the guest. Its own record lists a doubt.", "r²SCAN": 2.31, "r²SCAN+rVV10": 2.32, "PBEsol": 2.39, "RPBE": 2.2}, {"member": "I", "note": "This crystal has empty places, and in the lowest interstitial at least one of its atoms has left its own site, which may take a high barrier. By the quicker settings, the guest in the undisturbed crystal lies about 1.0 eV higher, and would have a higher solution energy, a stronger binding to vacancies and perhaps a lower barrier, by up to that much. N has 2 kinds of site, and its lowest vacancy found is on the Wyckoff site 2d with or without the guest. That vacancy isn't a plain one: with the guest a host atom leaves its site. Its own record lists a doubt.", "r²SCAN": 2.24, "r²SCAN+rVV10": 2.22, "PBEsol": 2.15, "RPBE": 2.09}], "agreement": {"margin": 0.03, "all methods": {"on_each_member's_sign": {"agree": 12, "disagree": 0}, "on_each_pair's_order": {"agree": 62, "disagree": 1, "too_close_to_tell": 3}}, "r²SCAN+rVV10 against r²SCAN": {"on_each_member's_sign": {"agree": 12, "disagree": 0}, "on_each_pair's_order": {"agree": 64, "disagree": 0, "too_close_to_tell": 2}, "mean_difference": 0.000833, "mean_absolute_difference_as_percent_of_the_mean_size": 0.6, "mean_absolute_difference_in_changes_between_members_as_percent_of_their_mean_size": 1.8}, "PBEsol against r²SCAN": {"on_each_member's_sign": {"agree": 12, "disagree": 0}, "on_each_pair's_order": {"agree": 63, "disagree": 1, "too_close_to_tell": 2}, "mean_difference": -0.065, "mean_absolute_difference_as_percent_of_the_mean_size": 4.3, "mean_absolute_difference_in_changes_between_members_as_percent_of_their_mean_size": 9.4}, "RPBE against r²SCAN": {"on_each_member's_sign": {"agree": 12, "disagree": 0}, "on_each_pair's_order": {"agree": 64, "disagree": 0, "too_close_to_tell": 2}, "mean_difference": -0.119, "mean_absolute_difference_as_percent_of_the_mean_size": 6.4, "mean_absolute_difference_in_changes_between_members_as_percent_of_their_mean_size": 6.9}}}]}